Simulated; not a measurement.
{"formula": "Fr2RbPdF6", "space_group": "I4/mmm", "property": "altermagnetism and spin splitting", "method": {"name": "r²SCAN", "program": "dft", "known_error": "Its classing of a given order agreed with a second analysis for all 137 antiferromagnets in our tests, so it is as sure as the calculated order and structure."}, "notes": ["In the calculated order, spins are opposed in half of the Pd–Pd pairs at 6.55 Å and in half at 6.71 Å. The real crystal's pattern can be another.", "The values leave out spin–orbit coupling.", "The remaining notes are on the crystal's structure and ground state.", "Nearly all the compounds of Fr from which the hull is built are copies of like elements' compounds, so a missing competing phase is likelier than usual.", "r²SCAN can choose the wrong magnetic order, or give one to a crystal that really has none."], "caution": "The crystal's structure or ground state is in some doubt; see the notes after the results.", "values": {"is_altermagnet": false, "largest_spin_moment_within_a_sphere_μB": 0.61}, "structure": {"cell": {"a": 6.55, "c": 9.706}, "sites": [["Fr", "4d", 0, 0.5, 0.25], ["Rb", "2a", 0, 0, 0], ["Pd", "2b", 0, 0, 0.5], ["F", "4e", 0, 0, 0.2746], ["F", "8h", 0.2877, 0.2877, 0]], "relaxed_in": "r²SCAN", "starting_structure": "a guess, made by putting other elements into another crystal's structure, with its cell estimated from like compounds, by learned potentials and a fit to DFT's volumes"}, "ground_state": {"method": "r²SCAN", "program": "dft", "energy_above_hull_meV_per_atom": 0, "magnetic_order": "antiferromagnetic"}, "notes_on_the_results": {"notes": ["It isn't an altermagnet, since a translation takes one spin's atoms to the other's, which makes the two spins' bands the same at every k-point. None of the orders that were searched is one.", "The remaining notes are on the crystal's structure and ground state.", "Without a U, the gap in r²SCAN of a compound with moments on an open d shell can be several times too narrow."]}}